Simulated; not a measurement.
{"film": "amorphous In–Ga–Zn oxide (In:Ga:Zn = 10:1:1)", "defect": "one H in an oxygen vacancy", "series": "Single H atoms in oxygen vacancies in amorphous In–Ga–Zn oxide (In:Ga:Zn = 10:1:1), from site to site", "method": "Plane-wave PAW DFT in our DFT code, at the one k-point (¼, ¼, ¼) and at the film's own fixed lattice. r²SCAN found the structures, with the middle of a smooth cutoff at 330 eV in the searches and then at 540 eV. HSE06, DD-PBE0 and HISS are single points at those structures, at 510 eV. DD-PBE0 has 1/ε∞ = 0.25 of exact exchange, by the film's calculated ε∞, and HISS is a double range-separated hybrid. An even number of electrons was relaxed without spin, and then tested for a lower magnetic state in r²SCAN, but in the hybrids only at saddles with a narrow gap. \"HSE06, relaxed\" is no single point, but has each structure converged again in HSE06. At each charge DFT relaxed starting structures about the site, and for a full shell that stayed there a learned potential proposed more. The lowest form at the site was taken, which needn't be the lowest in the cell. Where hops were searched, it then settled, step by step, into any lower minimum that it reaches with its electrons kept, either over less than 0.2 eV or, if that minimum is no hop away, by a way no higher than its lowest hop. Values are for the settled form unless they say otherwise. Only forms with the H on metal were searched, and a hydroxyl beside trapped electrons may lie lower. Further electrons count as the defect's if a metal within 4.2 Å of the H has a good share of them, so their trap may be a new bond beside it. Some starts at −1 moved metals or an O by 1 to 3 Å to make room for one, and how fast such a form arises is unknown. The learned potential followed up only the first round of those starts, and only where that gave a new or lower form. A hop moves an O or H by over 1.5 Å to another site, or changes what an H is bonded to. It keeps any trapped electrons at every minimum and saddle on its way, and in r²SCAN has a barrier back of at least 0.15 eV. Its barrier is r²SCAN's highest saddle over the start, with no zero-point energy or correction for images. Where it has several, those within 0.1 eV of that one were tested too, and some lower ones, as where its prefactor is large. Its rate adds the waiting time over any of them that lengthens the wait by a quarter or more in some method. An untested one may still be the slowest. A rate is along that one way, and counts no time in any minimum but the start. A hop's end may fall further. A single hop may be undone, so these aren't the activation energies of diffusion. Climbing-image nudged elastic bands (NEBs) ran towards the likeliest neighbouring minima. A saddle was sought at each hump, and any that converged was relaxed down both sides, until saddles, or NEBs with no hump, joined the two ends, or a few rounds had run. The lowest hops found are given, with each sort of end in turn. Rates are from harmonic transition-state theory with quantum modes and no thermal expansion, times Skodje and Truhlar's tunnelling factor for a parabolic barrier. A prefactor is one saddle's rate divided by exp(−barrier/kT), so it includes the zero-point energy, which the barrier leaves out. Every method's rate has r²SCAN's prefactor, in which any other mode within 15 cm⁻¹ of zero counts as 15. The modes are the whole cell's, at the lower cutoff. Structures and charges are r²SCAN's. In, Ga and Zn count as bonded to O within 2.65, 2.35 and 2.5 Å, and to H within 2.45, 2.2 and 2.25. A bond to O is broken or made if it passes that by 0.15 Å on both sides. Coordinates are in Å from the O, the vacant site, the H or the middle of two H.", "film's_making": "The film is modelled by 7 cubic, periodic and stoichiometric cells of 177 atoms, with no surface and no hydrogen of their own. A learned potential cooled each from a melt, at 30 K/ps from 1,900 to 700 K, at no pressure. Most compositions were cooled more slowly, but those like this one then tend to crystallise. 1 more of this film's cells was dropped for beginning to crystallise. r²SCAN relaxed the cells to zero pressure, though a cube keeps a shear stress of about 1 GPa, and aged them: it put a vacancy (neutral, and +2) or a proton at each O, or a hydride beside each metal atom, relaxed, undid that and relaxed again, and kept any form that was over 0.04 eV lower with no O–O or metal–metal bond. A wider search can still find lower ones. A sputtered or ALD film isn't made so, and its structure may differ.", "known_errors": "At 34 sites r²SCAN's search was repeated with twice the effort and another seed. Of their 50 lowest barriers, 37 stayed within 0.05 eV. The rest moved by a median of 24%, and three several-fold, mostly as the defect began in another form. At the full cutoff and with opposite finite differences, 12 hops' r²SCAN prefactors moved by 0.08 of a decade (root mean square; 20%), but the harmonic approximation itself wasn't tested. Converged again in cells eight times as large, in r²SCAN at the lower cutoff, 61 barriers moved by 0.10 eV (root mean square; 12% of their mean), and most where the defect rearranges the film widely. Nine more had saddles whose filled level lay over r²SCAN's conduction edge or within 0.3 eV of it, and at least four of those ionised. Even with their electrons kept at the defect, the nine fell by 25% on average (17% in HSE06 at those structures), and two by over 75%. At the same structures, 31 r²SCAN barriers differed in VASP by 0.05 eV (root mean square; 6%). Against the RPA at the same structures, 36 barriers of defects with H were on average 12% lower in r²SCAN, and 7 to 8% in HSE06 and DD-PBE0, while HISS's scattered by 12%. For 24 of bare vacancies, the root mean square difference was 5% in HSE06 and DD-PBE0, 10% in r²SCAN and 14% in HISS.", "lab_check": "We found no measured barrier or rate that is known to be this defect's, so these values are unchecked. Models of films' anneals and transistors' drift that were built on like calculations have missed their tests against measurements.", "cell": {"atoms": "In60 Ga6 Zn6 O105", "side_Å": 13.36, "film's_density_g/cm³": 6.57}, "site": "cell 4, site 123 (In4), an O that was chosen at random, apart from its cell's others", "charges": [{"charge": "+1", "start": {"vacant_O_site_in_the_perfect_film": {"its_metals_(and_how_many_O_each_has)": "In at 2.15 Å (5 O), In at 2.17 Å (5 O), In at 2.27 Å (5 O), In at 2.33 Å (5 O)", "Bader_charge_e": -1.27, "electron's_potential_energy_over_the_mean_at_O_eV": -0.09}, "hydrogen_is": "H on metal", "hydrogen": [{"nearest_O_Å": 2.583, "its_metals": "In at 1.85 Å (4 O), In at 2.01 Å (4 O)", "Bader_charge_e": -0.46}]}, "search": "36 relaxations at neighbouring places, 13 NEBs and 18 saddles", "ionising": "It can give electrons to the conduction band, as it becomes a hydroxyl. In r²SCAN the lowest such way found has its top 1.06 eV over the start. That is only an upper bound, and has no rate, since the band lies well over its true edge at this k-point.", "hops": [{"hop": "H moves among the metals", "saddles_on_the_way": 1, "H_moves_Å": [2.84], "film's_change": {"furthest_move": "O by 1.20 Å", "move_over_0.5_Å": "2 O and 2 In", "bonds_broken": "1 In–O and 1 Zn–O", "bonds_made": "1 In–O"}, "saddle": {"its_unstable_mode_moves_most": "O", "hydrogen": [{"nearest_O_Å": 2.563, "its_metals": "In at 1.75 Å (4 O)", "Bader_charge_e": -0.36}], "moving_O's_metals": "Zn at 1.99 Å (4 O), In at 2.04 Å (5 O), In at 2.16 Å (4 O)", "atoms_within_3.5_Å_of_the_moving_O_xyz": "O 0.00 0.00 0.00; Zn -0.37 1.36 -1.41; In -0.87 -1.04 1.52; In 2.06 -0.58 -0.34; Zn -0.66 -1.81 -1.64; O 1.18 -1.32 -2.17; H 2.67 0.45 0.94; O 0.56 2.90 -0.44; O -2.25 1.57 -1.23; In 0.28 2.55 1.57; O -1.71 -2.56 -0.06; O -2.90 -0.58 1.47; O -1.77 2.24 2.02; O 0.74 1.64 -3.00", "imaginary_wavenumber_cm⁻¹": 136}, "end": {"hydrogen_is": "H on metal", "hydrogen": [{"nearest_O_Å": 2.633, "its_metals": "In at 1.75 Å (4 O)", "Bader_charge_e": -0.35}]}, "end_over_the_start_eV": {"r²SCAN": 0.46, "HSE06": 0.48, "DD-PBE0": 0.48, "HISS": 0.52, "HSE06, relaxed": 0.48}, "barrier_eV": {"r²SCAN": 0.68, "HSE06": 0.71, "DD-PBE0": 0.71, "HISS": 0.77, "HSE06, relaxed": 0.71}, "barrier's_range_across_methods": {"eV": 0.09, "percent_of_their_mean": 13}, "zero-point_change_eV": -0.02, "rates": {"100 °C": {"prefactor_THz": 5.0, "log10_of_the_rate_per_second": {"r²SCAN": 3.6, "HSE06": 3.1, "DD-PBE0": 3.1, "HISS": 2.3, "HSE06, relaxed": 3.1}, "range_in_decades": 1.2, "H's_rate_over_D's": 1.1}, "250 °C": {"prefactor_THz": 4.8, "log10_of_the_rate_per_second": {"r²SCAN": 6.2, "HSE06": 5.8, "DD-PBE0": 5.8, "HISS": 5.3, "HSE06, relaxed": 5.8}, "range_in_decades": 0.9, "H's_rate_over_D's": 1.0}, "400 °C": {"prefactor_THz": 4.8, "log10_of_the_rate_per_second": {"r²SCAN": 7.6, "HSE06": 7.3, "DD-PBE0": 7.3, "HISS": 6.9, "HSE06, relaxed": 7.4}, "range_in_decades": 0.7, "H's_rate_over_D's": 1.0}}}, {"hop": "from H on metal to a hydroxyl", "saddles_on_the_way": 1, "H_moves_Å": [3.61], "film's_change": {"furthest_move": "O by 0.68 Å", "move_over_0.5_Å": "1 O", "bonds_broken": "1 In–O"}, "saddle": {"its_unstable_mode_moves_most": "H", "hydrogen": [{"nearest_O_Å": 1.643, "its_metals": "In at 1.80 Å (3 O), In at 2.31 Å (5 O)", "Bader_charge_e": -0.17}], "atoms_within_3.5_Å_of_the_moving_H_xyz": "H 0.00 0.00 0.00; O -1.31 0.98 0.07; In 1.46 1.01 -0.30; In 0.24 -2.26 -0.40; O -1.85 -1.97 -0.49; O 0.24 -2.18 1.69; In -2.54 -0.07 -1.32; In -0.40 -0.56 2.79; O 1.12 -1.80 -2.25; O 1.12 2.78 0.78; In -1.08 2.67 1.29; O 1.58 1.43 -2.36; O 1.61 -0.03 2.88; Zn 0.67 -0.14 -3.29; O -1.21 0.11 -3.14", "imaginary_wavenumber_cm⁻¹": 1039}, "end": {"hydrogen_is": "a hydroxyl", "hydrogen": [{"nearest_O_Å": 0.972, "next_O_Å": 2.28, "between_those_O_Å": 3.24, "nearest_O's_metals": "In at 2.20 Å (6 O), In at 2.24 Å (6 O)", "Bader_charge_e": 0.55}], "trapped_electrons": {"of_the_highest_filled_level": "In with 3 O has 25% (and gains 0.75 e), In with 4 O has 11% (and gains 0.30 e)", "closest_of_those_metals": "In–In at 3.01 Å, against 3.45 in the perfect film"}}, "end_over_the_start_eV": {"r²SCAN": -0.56, "HSE06": -0.67, "DD-PBE0": -0.66, "HISS": -0.55, "HSE06, relaxed": -0.67}, "barrier_eV": {"r²SCAN": 1.09, "HSE06": 1.14, "DD-PBE0": 1.15, "HISS": 1.32, "HSE06, relaxed": 1.14}, "barrier's_range_across_methods": {"eV": 0.22, "percent_of_their_mean": 19}, "zero-point_change_eV": -0.06, "rates": {"100 °C": {"prefactor_THz": 250.0, "log10_of_the_rate_per_second": {"r²SCAN": -0.4, "HSE06": -1.0, "DD-PBE0": -1.1, "HISS": -3.4, "HSE06, relaxed": -1.0}, "range_in_decades": 3.0, "H's_rate_over_D's": 2.5}, "250 °C": {"prefactor_THz": 130.0, "log10_of_the_rate_per_second": {"r²SCAN": 3.6, "HSE06": 3.1, "DD-PBE0": 3.0, "HISS": 1.4, "HSE06, relaxed": 3.1}, "range_in_decades": 2.1, "H's_rate_over_D's": 1.8}, "400 °C": {"prefactor_THz": 100.0, "log10_of_the_rate_per_second": {"r²SCAN": 5.8, "HSE06": 5.5, "DD-PBE0": 5.4, "HISS": 4.2, "HSE06, relaxed": 5.5}, "range_in_decades": 1.7, "H's_rate_over_D's": 1.6}}}, {"hop": "H moves among the metals", "saddles_on_the_way": 1, "H_moves_Å": [2.83], "film's_change": {"furthest_move": "O by 1.54 Å", "move_over_0.5_Å": "5 O and 2 In", "bonds_broken": "3 In–O and 1 Zn–O", "bonds_made": "3 In–O"}, "saddle": {"its_unstable_mode_moves_most": "H", "hydrogen": [{"nearest_O_Å": 2.386, "its_metals": "In at 1.83 Å (5 O), In at 2.08 Å (5 O)", "Bader_charge_e": -0.41}], "atoms_within_3.5_Å_of_the_moving_H_xyz": "H 0.00 0.00 0.00; In 1.22 1.02 0.91; In -1.76 -0.45 -1.01; O -2.12 -0.41 1.02; O 2.32 0.12 -0.77; O -0.71 0.88 -2.28; O -1.14 -2.41 -0.60; O -0.43 1.77 2.07; In 1.17 -0.09 -2.65; O 1.22 2.91 -0.25; In -0.72 2.93 -1.19; O 1.14 -0.56 3.03; In -2.43 1.30 2.08; In 1.63 -2.29 2.03", "imaginary_wavenumber_cm⁻¹": 92}, "end": {"hydrogen_is": "H on metal", "hydrogen": [{"nearest_O_Å": 2.513, "its_metals": "In at 1.91 Å (5 O), In at 1.92 Å (4 O)", "Bader_charge_e": -0.41}]}, "end_over_the_start_eV": {"r²SCAN": 1.01, "HSE06": 1.08, "DD-PBE0": 1.08, "HISS": 1.19, "HSE06, relaxed": 1.08}, "barrier_eV": {"r²SCAN": 1.55, "HSE06": 1.69, "DD-PBE0": 1.69, "HISS": 1.89, "HSE06, relaxed": 1.69}, "barrier's_range_across_methods": {"eV": 0.34, "percent_of_their_mean": 20}, "zero-point_change_eV": -0.07, "rates": {"100 °C": {"prefactor_THz": 110.0, "log10_of_the_rate_per_second": {"r²SCAN": -6.9, "HSE06": -8.7, "DD-PBE0": -8.8, "HISS": -11.5, "HSE06, relaxed": -8.7}, "range_in_decades": 4.6, "H's_rate_over_D's": 1.2}, "250 °C": {"prefactor_THz": 90.0, "log10_of_the_rate_per_second": {"r²SCAN": -1.0, "HSE06": -2.3, "DD-PBE0": -2.3, "HISS": -4.3, "HSE06, relaxed": -2.3}, "range_in_decades": 3.3, "H's_rate_over_D's": 1.1}, "400 °C": {"prefactor_THz": 82.0, "log10_of_the_rate_per_second": {"r²SCAN": 2.3, "HSE06": 1.3, "DD-PBE0": 1.3, "HISS": -0.3, "HSE06, relaxed": 1.3}, "range_in_decades": 2.6, "H's_rate_over_D's": 1.1}}}]}], "note_on_the_runs": "A run of rough relaxations has up to four, with the time of all and the steps of the longest.", "run_times": ["rough r²SCAN relaxations of a search, in our DFT code, 9 runs (177 atoms): 471 to 730 s each on 8 vCPUs (AMD EPYC).", "rough r²SCAN bands, with their saddles and descents, in our DFT code, 13 runs (177 atoms): 618 to 1,975 s each on 8 vCPUs (AMD EPYC).", "r²SCAN saddle search and single point, in our DFT code, 4 runs (177 atoms): 375 to 449 s each on 8 vCPUs (AMD EPYC).", "single points in HSE06, DD-PBE0, HISS, with the search for lower states, in our DFT code, 6 runs (177 atoms): 39 to 101 s each on one H200.", "HSE06 saddle search and single point, in our DFT code, 3 runs (177 atoms): 29 to 46 s each on one H200.", "r²SCAN relaxation and single point, in our DFT code, 3 runs (177 atoms): 318 to 357 s each on 8 vCPUs (AMD EPYC).", "HSE06 relaxation and single point, in our DFT code, 3 runs (177 atoms): 21 to 25 s each on one H200.", "the whole cell's rough r²SCAN force constants, by finite differences, in our DFT code, 4 runs (177 atoms): 200 to 241 s each on one H200."]}